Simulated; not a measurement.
{"series": "Thermal ALD from NiCl2 and SiHCl3 and then H2", "what_changes": "the film or its face", "about": "These values are gathered from the members' own records, and the series may have further members that aren't given here. A pair of members is compared in the methods that have both. The methods disagree on it if two put it in opposite orders, each by more than any stated margin, and it's otherwise too close to tell if one is within that margin. Signs are counted likewise. A percentage is null where the mean size is within the margin. Agreement between methods doesn't show that they're right.", "quantities": [{"quantity": "the lowest temperature at which the film grows, limited or not, in K", "methods_and_checks": ["Our own mean-field simulations of thermal ALD on one face of the film, every 25 °C from 50 to 650 °C, with rate constants from plane-wave DFT: rev-vdW-DF2's structures and vibrations, and each functional's single points. Doses are 10 Pa of the precursor for 2 s and 100 Pa of each co-reactant for 10 s. optB88-vdW is close kin to rev-vdW-DF2, and RPBE has no dispersion, which can give a molecule a false barrier to landing. The model has only the film's own surface and buries free carbon only where a quantity says so, so it can miss the decomposition that ends a real window. It assumes that by-products never return, so that an uphill cycle can run, that a dose of Si or B limits itself, and that just one layer of a compound film can react in a cycle, and mixes freely. It also assumes that H and a co-reactant's own species don't crowd the precursor's, though in DFT's layers they do. Many windows rest on that, so a note gives rev-vdW-DF2's value with shared crowding where it differs. Each cycle has its own list of steps, whose choice can change a carbon-bearing precursor's growth hundreds of times, and decide whether there is any. A full layer can jam, since a step's products need their whole size in it, which can give a false lack of growth. Growth can be very sensitive to those sizes: making one residue 7% smaller cut one cycle's a hundredfold, and giving fragments that differ only in H their own sizes, in place of one, moved some onsets by over 200 K, in several functionals alike. Growth counts as the film's where it's near its composition, the precursor doesn't go on depositing with its residues, and no one foreign solid stays favoured, with over one atom a nm² of its foreign elements on the face, through all the doses (in unlimited growth, the precursor's) of the last cycle, or of most of the last ones where they swing. One usually is after some dose, so a real film may be impure. Growth doesn't count as self-limited where a longer dose of the precursor, or of a co-reactant with Al or Zn, was found to raise the deposit steeply, to several layers. All four functionals put every checked deposition from a halide, a carbonyl or RuO4 too far uphill, by about half of its enthalpy's mean size, so a lack of growth, or etching, may be false even where they agree. This model missed our pass mark against published processes (70% of each outcome right, and temperatures within 50 K, better than guessing their median and 75% in order). So did an earlier version, whose cases guided its changes. It ran at its own doses, on flat faces, and is fitted to no case, but wasn't built blind to any. Growth counted, self-limited or not, at any temperature that the paper tried, unless one foreign solid stayed favoured. The figures are rev-vdW-DF2's. Its new cases are too few for a pass. Of 6 processes that grew the metal, it grew it in 3, but all of those are just old cases with one more dose. In 6 that grew an oxide or a nitride, it grew no metal, but nothing else either. For 7 precursors, its temperatures of decomposition were a mean 219 K from the published ones (42% of the absolute temperature; +162 K with its sign), or 120 K (23%; +40 K) if their carbon can become graphite, against 85 K for guessing their median. Many of the published ones are only upper bounds, and one is disputed. On the old cases, which are no test of the changes, it grew the metal in 19 of the 24 that did (RPBE in 4, and rev-vdW-DF2 in 2 if every adsorbate crowds every other), and wrongly in 3 of the 11 that didn't. It was off by 78 K (16%; +58 K) in 18 lowest reported temperatures of growth, against 47 K for guessing, and by 267 K (50%; +255 K) in 8 of decomposition, or 126 K (24%; +37 K) with graphite, against 86 K. Temperatures outside 50 to 650 °C count as those ends, and without graphite 9 of the 15 precursors didn't decompose below 650 °C. Most of the processes that grew the metal burn the ligands of Ru, Rh or Ir, and none confirms the model's growth from a chloride, or of a silicide or an aluminide. The model also missed our pass mark on published processes for Co, Cu, Ni, Pt, W and four nitrides, with no silicide or aluminide among them. They were listed beforehand, but the model was then changed after runs on closely related cycles, and a few weren't calculated. In rev-vdW-DF2 it grew the metal in 13 of 15 that did (7 if every adsorbate crowds every other, and 4 in RPBE), though two of those were only a Cu precursor's own decomposition. The count stayed at 13 until more of nitrogen's steps were added, which made it 14, but that came after these results had been seen, so the gain is no test. It grew the metal in just 2 of 12 more that had been set aside as poorer tests. It grew a conducting nitride in 2 of 10 that did, and only from 450 °C. Of 28 that gave an oxide, another nitride or nothing, it wrongly grew the conductor in 11 (4 with that crowding), and nothing in 14. With O₂ or O₃ as the only co-reactant, all 12 processes of Co, Cu, Ni and W really gave oxides, but it gave the metal in 7. It was off by a mean 122 K (23% of the absolute temperature; +89 K with its sign) in 11 lowest reported temperatures of growth, most of all on the nitrides, against 79 K for guessing their median. In 11 temperatures of decomposition, many only bounds and none on Cu or Ni, it was off by 264 K (51%; +264 K), or 135 K (26%; +84 K) with graphite, against 66 K. Those figures count as 650 °C the 2 that didn't grow below that, and the 7 that didn't decompose (1 with graphite)."], "members": [{"member": "NiSi(010)", "note": "None up to 923 K in rev-vdW-DF2, r²SCAN+rVV10, optB88-vdW and RPBE. For this halide the functionals may err downhill. rev-vdW-DF2's enthalpy of NiCl2(g) → Ni(s) + Cl2(g) at 25 °C is 0.29 eV, 63% under CCSD(T)'s 0.78 (which uses the metal's measured sublimation), and optB88-vdW's is near it. So their growth, above all by the precursor alone, may be false or begin too cold. Any metal from the precursor by itself grows at this compound face's rates, though it would soon cover the face, so such growth may be false. In rev-vdW-DF2 NiCl2's dose is over 10,000 times its vapour pressure at 50 to 275 °C, so it would probably just condense there. The model doesn't let it, so any growth there may be false. In rev-vdW-DF2 at 75 to 400 °C a dose converts or removes nearly all of the main solid in the one layer within reach, so with a deeper reach it might go on. Near or below the simulated amounts of Ni*, DFT's layers rebuild the face or react, so their saturation is unsure, and a real face may go on reacting."}, {"member": "NiSi(111)", "note": "None up to 923 K in rev-vdW-DF2, r²SCAN+rVV10 and RPBE. For this halide the functionals may err downhill. rev-vdW-DF2's enthalpy of NiCl2(g) → Ni(s) + Cl2(g) at 25 °C is 0.29 eV, 63% under CCSD(T)'s 0.78 (which uses the metal's measured sublimation), and optB88-vdW's is near it. So their growth, above all by the precursor alone, may be false or begin too cold. Any metal from the precursor by itself grows at this compound face's rates, though it would soon cover the face, so such growth may be false. In rev-vdW-DF2 NiCl2's dose is over 10,000 times its vapour pressure at 50 to 275 °C, so it would probably just condense there. The model doesn't let it, so any growth there may be false.", "optB88-vdW": 523.0}, {"member": "NiSi₂(111)", "note": "None up to 923 K in rev-vdW-DF2, r²SCAN+rVV10, optB88-vdW and RPBE. For this halide the functionals may err downhill. rev-vdW-DF2's enthalpy of NiCl2(g) → Ni(s) + Cl2(g) at 25 °C is 0.29 eV, 63% under CCSD(T)'s 0.78 (which uses the metal's measured sublimation), and optB88-vdW's is near it. So their growth, above all by the precursor alone, may be false or begin too cold. Any metal from the precursor by itself grows at this compound face's rates, though it would soon cover the face, so such growth may be false. In rev-vdW-DF2 NiCl2's dose is over 10,000 times its vapour pressure at 50 to 275 °C, so it would probably just condense there. The model doesn't let it, so any growth there may be false. At 75 °C in rev-vdW-DF2; 50 °C in optB88-vdW, where no growth is given, Ni starts to deposit within 200 more cycles, though perhaps not as the pure film. A functional was run so long at one temperature at most, so growth may start late at others too. In rev-vdW-DF2 at 275 to 400 °C a dose converts or removes nearly all of the main solid in the one layer within reach, so with a deeper reach it might go on. Near or below the simulated amounts of Ni* and Cl*, DFT's layers rebuild the face or react, so their saturation is unsure, and a real face may go on reacting."}, {"member": "δ-Ni₂Si(100)", "note": "With shared crowding, 673 K. The model keeps such atoms on top, for another dose to remove, so a real film may be less pure, or that solid. For this halide the functionals may err downhill. rev-vdW-DF2's enthalpy of NiCl2(g) → Ni(s) + Cl2(g) at 25 °C is 0.29 eV, 63% under CCSD(T)'s 0.78 (which uses the metal's measured sublimation), and optB88-vdW's is near it. So their growth, above all by the precursor alone, may be false or begin too cold. Any metal from the precursor by itself grows at this compound face's rates, though it would soon cover the face, so such growth may be false. In rev-vdW-DF2 NiCl2's dose is over 10,000 times its vapour pressure at 50 to 275 °C, so it would probably just condense there. The model doesn't let it, so any growth there may be false. Growth counts as self-limited at 575 to 650 °C in r²SCAN+rVV10, though it's unlimited at a lower temperature. Only thresholds tell the two apart, so it may still rise in step with the dose. In rev-vdW-DF2 at 100 to 400 °C a dose converts or removes nearly all of the main solid in the one layer within reach, so with a deeper reach it might go on. Near or below the simulated amounts of Cl*, DFT's layers rebuild the face or react, so their saturation is unsure, and a real face may go on reacting.", "rev-vdW-DF2": 373.0, "r²SCAN+rVV10": 373.0, "optB88-vdW": 398.0, "RPBE": 448.0}]}, {"quantity": "the lowest temperature at which the precursor by itself goes on depositing its metal, or a carbide, nitride, oxide or phosphide of it, in K", "methods_and_checks": ["Our own mean-field simulations of thermal ALD on one face of the film, every 25 °C from 50 to 650 °C, with rate constants from plane-wave DFT: rev-vdW-DF2's structures and vibrations, and each functional's single points. Doses are 10 Pa of the precursor for 2 s and 100 Pa of each co-reactant for 10 s. optB88-vdW is close kin to rev-vdW-DF2, and RPBE has no dispersion, which can give a molecule a false barrier to landing. The model has only the film's own surface and buries free carbon only where a quantity says so, so it can miss the decomposition that ends a real window. It assumes that by-products never return, so that an uphill cycle can run, that a dose of Si or B limits itself, and that just one layer of a compound film can react in a cycle, and mixes freely. It also assumes that H and a co-reactant's own species don't crowd the precursor's, though in DFT's layers they do. Many windows rest on that, so a note gives rev-vdW-DF2's value with shared crowding where it differs. Each cycle has its own list of steps, whose choice can change a carbon-bearing precursor's growth hundreds of times, and decide whether there is any. A full layer can jam, since a step's products need their whole size in it, which can give a false lack of growth. Growth can be very sensitive to those sizes: making one residue 7% smaller cut one cycle's a hundredfold, and giving fragments that differ only in H their own sizes, in place of one, moved some onsets by over 200 K, in several functionals alike. Growth counts as the film's where it's near its composition, the precursor doesn't go on depositing with its residues, and no one foreign solid stays favoured, with over one atom a nm² of its foreign elements on the face, through all the doses (in unlimited growth, the precursor's) of the last cycle, or of most of the last ones where they swing. One usually is after some dose, so a real film may be impure. Growth doesn't count as self-limited where a longer dose of the precursor, or of a co-reactant with Al or Zn, was found to raise the deposit steeply, to several layers. All four functionals put every checked deposition from a halide, a carbonyl or RuO4 too far uphill, by about half of its enthalpy's mean size, so a lack of growth, or etching, may be false even where they agree. This model missed our pass mark against published processes (70% of each outcome right, and temperatures within 50 K, better than guessing their median and 75% in order). So did an earlier version, whose cases guided its changes. It ran at its own doses, on flat faces, and is fitted to no case, but wasn't built blind to any. Growth counted, self-limited or not, at any temperature that the paper tried, unless one foreign solid stayed favoured. The figures are rev-vdW-DF2's. Its new cases are too few for a pass. Of 6 processes that grew the metal, it grew it in 3, but all of those are just old cases with one more dose. In 6 that grew an oxide or a nitride, it grew no metal, but nothing else either. For 7 precursors, its temperatures of decomposition were a mean 219 K from the published ones (42% of the absolute temperature; +162 K with its sign), or 120 K (23%; +40 K) if their carbon can become graphite, against 85 K for guessing their median. Many of the published ones are only upper bounds, and one is disputed. On the old cases, which are no test of the changes, it grew the metal in 19 of the 24 that did (RPBE in 4, and rev-vdW-DF2 in 2 if every adsorbate crowds every other), and wrongly in 3 of the 11 that didn't. It was off by 78 K (16%; +58 K) in 18 lowest reported temperatures of growth, against 47 K for guessing, and by 267 K (50%; +255 K) in 8 of decomposition, or 126 K (24%; +37 K) with graphite, against 86 K. Temperatures outside 50 to 650 °C count as those ends, and without graphite 9 of the 15 precursors didn't decompose below 650 °C. Most of the processes that grew the metal burn the ligands of Ru, Rh or Ir, and none confirms the model's growth from a chloride, or of a silicide or an aluminide. The model also missed our pass mark on published processes for Co, Cu, Ni, Pt, W and four nitrides, with no silicide or aluminide among them. They were listed beforehand, but the model was then changed after runs on closely related cycles, and a few weren't calculated. In rev-vdW-DF2 it grew the metal in 13 of 15 that did (7 if every adsorbate crowds every other, and 4 in RPBE), though two of those were only a Cu precursor's own decomposition. The count stayed at 13 until more of nitrogen's steps were added, which made it 14, but that came after these results had been seen, so the gain is no test. It grew the metal in just 2 of 12 more that had been set aside as poorer tests. It grew a conducting nitride in 2 of 10 that did, and only from 450 °C. Of 28 that gave an oxide, another nitride or nothing, it wrongly grew the conductor in 11 (4 with that crowding), and nothing in 14. With O₂ or O₃ as the only co-reactant, all 12 processes of Co, Cu, Ni and W really gave oxides, but it gave the metal in 7. It was off by a mean 122 K (23% of the absolute temperature; +89 K with its sign) in 11 lowest reported temperatures of growth, most of all on the nitrides, against 79 K for guessing their median. In 11 temperatures of decomposition, many only bounds and none on Cu or Ni, it was off by 264 K (51%; +264 K), or 135 K (26%; +84 K) with graphite, against 66 K. Those figures count as 650 °C the 2 that didn't grow below that, and the 7 that didn't decompose (1 with graphite)."], "members": [{"member": "NiSi(010)", "note": "For this halide the functionals may err downhill. rev-vdW-DF2's enthalpy of NiCl2(g) → Ni(s) + Cl2(g) at 25 °C is 0.29 eV, 63% under CCSD(T)'s 0.78 (which uses the metal's measured sublimation), and optB88-vdW's is near it. So their growth, above all by the precursor alone, may be false or begin too cold. Any metal from the precursor by itself grows at this compound face's rates, though it would soon cover the face, so such growth may be false. In rev-vdW-DF2 NiCl2's dose is over 10,000 times its vapour pressure at 50 to 275 °C, so it would probably just condense there. The model doesn't let it, so any growth there may be false. Near or below the simulated amounts of Ni*, DFT's layers rebuild the face or react, so their saturation is unsure, and a real face may go on reacting.", "rev-vdW-DF2": 448.0, "r²SCAN+rVV10": 923.0, "optB88-vdW": 498.0, "RPBE": 898.0}, {"member": "NiSi(111)", "note": "For this halide the functionals may err downhill. rev-vdW-DF2's enthalpy of NiCl2(g) → Ni(s) + Cl2(g) at 25 °C is 0.29 eV, 63% under CCSD(T)'s 0.78 (which uses the metal's measured sublimation), and optB88-vdW's is near it. So their growth, above all by the precursor alone, may be false or begin too cold. Any metal from the precursor by itself grows at this compound face's rates, though it would soon cover the face, so such growth may be false. In rev-vdW-DF2 NiCl2's dose is over 10,000 times its vapour pressure at 50 to 275 °C, so it would probably just condense there. The model doesn't let it, so any growth there may be false.", "rev-vdW-DF2": 473.0, "r²SCAN+rVV10": 923.0, "optB88-vdW": 498.0, "RPBE": 923.0}, {"member": "NiSi₂(111)", "note": "For this halide the functionals may err downhill. rev-vdW-DF2's enthalpy of NiCl2(g) → Ni(s) + Cl2(g) at 25 °C is 0.29 eV, 63% under CCSD(T)'s 0.78 (which uses the metal's measured sublimation), and optB88-vdW's is near it. So their growth, above all by the precursor alone, may be false or begin too cold. Any metal from the precursor by itself grows at this compound face's rates, though it would soon cover the face, so such growth may be false. In rev-vdW-DF2 NiCl2's dose is over 10,000 times its vapour pressure at 50 to 275 °C, so it would probably just condense there. The model doesn't let it, so any growth there may be false. Near or below the simulated amounts of Ni* and Cl*, DFT's layers rebuild the face or react, so their saturation is unsure, and a real face may go on reacting.", "r²SCAN+rVV10": 923.0, "RPBE": 898.0}, {"member": "δ-Ni₂Si(100)", "note": "For this halide the functionals may err downhill. rev-vdW-DF2's enthalpy of NiCl2(g) → Ni(s) + Cl2(g) at 25 °C is 0.29 eV, 63% under CCSD(T)'s 0.78 (which uses the metal's measured sublimation), and optB88-vdW's is near it. So their growth, above all by the precursor alone, may be false or begin too cold. Any metal from the precursor by itself grows at this compound face's rates, though it would soon cover the face, so such growth may be false. In rev-vdW-DF2 NiCl2's dose is over 10,000 times its vapour pressure at 50 to 275 °C, so it would probably just condense there. The model doesn't let it, so any growth there may be false. Near or below the simulated amounts of Cl*, DFT's layers rebuild the face or react, so their saturation is unsure, and a real face may go on reacting.", "rev-vdW-DF2": 448.0, "r²SCAN+rVV10": 923.0, "optB88-vdW": 498.0, "RPBE": 898.0}]}, {"quantity": "the width of the film's window of self-limited growth up to 400 °C, in K (25 for each temperature in it)", "methods_and_checks": ["Our own mean-field simulations of thermal ALD on one face of the film, every 25 °C from 50 to 650 °C, with rate constants from plane-wave DFT: rev-vdW-DF2's structures and vibrations, and each functional's single points. Doses are 10 Pa of the precursor for 2 s and 100 Pa of each co-reactant for 10 s. optB88-vdW is close kin to rev-vdW-DF2, and RPBE has no dispersion, which can give a molecule a false barrier to landing. The model has only the film's own surface and buries free carbon only where a quantity says so, so it can miss the decomposition that ends a real window. It assumes that by-products never return, so that an uphill cycle can run, that a dose of Si or B limits itself, and that just one layer of a compound film can react in a cycle, and mixes freely. It also assumes that H and a co-reactant's own species don't crowd the precursor's, though in DFT's layers they do. Many windows rest on that, so a note gives rev-vdW-DF2's value with shared crowding where it differs. Each cycle has its own list of steps, whose choice can change a carbon-bearing precursor's growth hundreds of times, and decide whether there is any. A full layer can jam, since a step's products need their whole size in it, which can give a false lack of growth. Growth can be very sensitive to those sizes: making one residue 7% smaller cut one cycle's a hundredfold, and giving fragments that differ only in H their own sizes, in place of one, moved some onsets by over 200 K, in several functionals alike. Growth counts as the film's where it's near its composition, the precursor doesn't go on depositing with its residues, and no one foreign solid stays favoured, with over one atom a nm² of its foreign elements on the face, through all the doses (in unlimited growth, the precursor's) of the last cycle, or of most of the last ones where they swing. One usually is after some dose, so a real film may be impure. Growth doesn't count as self-limited where a longer dose of the precursor, or of a co-reactant with Al or Zn, was found to raise the deposit steeply, to several layers. All four functionals put every checked deposition from a halide, a carbonyl or RuO4 too far uphill, by about half of its enthalpy's mean size, so a lack of growth, or etching, may be false even where they agree. This model missed our pass mark against published processes (70% of each outcome right, and temperatures within 50 K, better than guessing their median and 75% in order). So did an earlier version, whose cases guided its changes. It ran at its own doses, on flat faces, and is fitted to no case, but wasn't built blind to any. Growth counted, self-limited or not, at any temperature that the paper tried, unless one foreign solid stayed favoured. The figures are rev-vdW-DF2's. Its new cases are too few for a pass. Of 6 processes that grew the metal, it grew it in 3, but all of those are just old cases with one more dose. In 6 that grew an oxide or a nitride, it grew no metal, but nothing else either. For 7 precursors, its temperatures of decomposition were a mean 219 K from the published ones (42% of the absolute temperature; +162 K with its sign), or 120 K (23%; +40 K) if their carbon can become graphite, against 85 K for guessing their median. Many of the published ones are only upper bounds, and one is disputed. On the old cases, which are no test of the changes, it grew the metal in 19 of the 24 that did (RPBE in 4, and rev-vdW-DF2 in 2 if every adsorbate crowds every other), and wrongly in 3 of the 11 that didn't. It was off by 78 K (16%; +58 K) in 18 lowest reported temperatures of growth, against 47 K for guessing, and by 267 K (50%; +255 K) in 8 of decomposition, or 126 K (24%; +37 K) with graphite, against 86 K. Temperatures outside 50 to 650 °C count as those ends, and without graphite 9 of the 15 precursors didn't decompose below 650 °C. Most of the processes that grew the metal burn the ligands of Ru, Rh or Ir, and none confirms the model's growth from a chloride, or of a silicide or an aluminide. The model also missed our pass mark on published processes for Co, Cu, Ni, Pt, W and four nitrides, with no silicide or aluminide among them. They were listed beforehand, but the model was then changed after runs on closely related cycles, and a few weren't calculated. In rev-vdW-DF2 it grew the metal in 13 of 15 that did (7 if every adsorbate crowds every other, and 4 in RPBE), though two of those were only a Cu precursor's own decomposition. The count stayed at 13 until more of nitrogen's steps were added, which made it 14, but that came after these results had been seen, so the gain is no test. It grew the metal in just 2 of 12 more that had been set aside as poorer tests. It grew a conducting nitride in 2 of 10 that did, and only from 450 °C. Of 28 that gave an oxide, another nitride or nothing, it wrongly grew the conductor in 11 (4 with that crowding), and nothing in 14. With O₂ or O₃ as the only co-reactant, all 12 processes of Co, Cu, Ni and W really gave oxides, but it gave the metal in 7. It was off by a mean 122 K (23% of the absolute temperature; +89 K with its sign) in 11 lowest reported temperatures of growth, most of all on the nitrides, against 79 K for guessing their median. In 11 temperatures of decomposition, many only bounds and none on Cu or Ni, it was off by 264 K (51%; +264 K), or 135 K (26%; +84 K) with graphite, against 66 K. Those figures count as 650 °C the 2 that didn't grow below that, and the 7 that didn't decompose (1 with graphite)."], "members": [{"member": "NiSi(010)", "note": "For this halide the functionals may err downhill. rev-vdW-DF2's enthalpy of NiCl2(g) → Ni(s) + Cl2(g) at 25 °C is 0.29 eV, 63% under CCSD(T)'s 0.78 (which uses the metal's measured sublimation), and optB88-vdW's is near it. So their growth, above all by the precursor alone, may be false or begin too cold. Any metal from the precursor by itself grows at this compound face's rates, though it would soon cover the face, so such growth may be false. In rev-vdW-DF2 NiCl2's dose is over 10,000 times its vapour pressure at 50 to 275 °C, so it would probably just condense there. The model doesn't let it, so any growth there may be false. In rev-vdW-DF2 at 75 to 400 °C a dose converts or removes nearly all of the main solid in the one layer within reach, so with a deeper reach it might go on. Near or below the simulated amounts of Ni*, DFT's layers rebuild the face or react, so their saturation is unsure, and a real face may go on reacting.", "rev-vdW-DF2": 0.0, "r²SCAN+rVV10": 0.0, "optB88-vdW": 0.0, "RPBE": 0.0}, {"member": "NiSi(111)", "note": "For this halide the functionals may err downhill. rev-vdW-DF2's enthalpy of NiCl2(g) → Ni(s) + Cl2(g) at 25 °C is 0.29 eV, 63% under CCSD(T)'s 0.78 (which uses the metal's measured sublimation), and optB88-vdW's is near it. So their growth, above all by the precursor alone, may be false or begin too cold. Any metal from the precursor by itself grows at this compound face's rates, though it would soon cover the face, so such growth may be false. In rev-vdW-DF2 NiCl2's dose is over 10,000 times its vapour pressure at 50 to 275 °C, so it would probably just condense there. The model doesn't let it, so any growth there may be false.", "rev-vdW-DF2": 0.0, "r²SCAN+rVV10": 0.0, "RPBE": 0.0}, {"member": "NiSi₂(111)", "note": "For this halide the functionals may err downhill. rev-vdW-DF2's enthalpy of NiCl2(g) → Ni(s) + Cl2(g) at 25 °C is 0.29 eV, 63% under CCSD(T)'s 0.78 (which uses the metal's measured sublimation), and optB88-vdW's is near it. So their growth, above all by the precursor alone, may be false or begin too cold. Any metal from the precursor by itself grows at this compound face's rates, though it would soon cover the face, so such growth may be false. In rev-vdW-DF2 NiCl2's dose is over 10,000 times its vapour pressure at 50 to 275 °C, so it would probably just condense there. The model doesn't let it, so any growth there may be false. At 75 °C in rev-vdW-DF2; 50 °C in optB88-vdW, where no growth is given, Ni starts to deposit within 200 more cycles, though perhaps not as the pure film. A functional was run so long at one temperature at most, so growth may start late at others too. In rev-vdW-DF2 at 275 to 400 °C a dose converts or removes nearly all of the main solid in the one layer within reach, so with a deeper reach it might go on. Near or below the simulated amounts of Ni* and Cl*, DFT's layers rebuild the face or react, so their saturation is unsure, and a real face may go on reacting.", "rev-vdW-DF2": 0.0, "r²SCAN+rVV10": 0.0, "optB88-vdW": 0.0, "RPBE": 0.0}, {"member": "δ-Ni₂Si(100)", "note": "With shared crowding, 0 K. The model keeps such atoms on top, for another dose to remove, so a real film may be less pure, or that solid. For this halide the functionals may err downhill. rev-vdW-DF2's enthalpy of NiCl2(g) → Ni(s) + Cl2(g) at 25 °C is 0.29 eV, 63% under CCSD(T)'s 0.78 (which uses the metal's measured sublimation), and optB88-vdW's is near it. So their growth, above all by the precursor alone, may be false or begin too cold. Any metal from the precursor by itself grows at this compound face's rates, though it would soon cover the face, so such growth may be false. In rev-vdW-DF2 NiCl2's dose is over 10,000 times its vapour pressure at 50 to 275 °C, so it would probably just condense there. The model doesn't let it, so any growth there may be false. Growth counts as self-limited at 575 to 650 °C in r²SCAN+rVV10, though it's unlimited at a lower temperature. Only thresholds tell the two apart, so it may still rise in step with the dose. In rev-vdW-DF2 at 100 to 400 °C a dose converts or removes nearly all of the main solid in the one layer within reach, so with a deeper reach it might go on. Near or below the simulated amounts of Cl*, DFT's layers rebuild the face or react, so their saturation is unsure, and a real face may go on reacting."}]}]}